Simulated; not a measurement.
{"formula": "TlEu2S3", "space_group": "P-3m1", "property": "orbital make-up of the electronic states", "method": {"name": "r²SCAN+rVV10, with Löwdin's projections of the states", "program": "our DFT code", "known_error": "In our tests on 61 crystals, our DFT code and VASP agreed within 0.05 eV on a centre and 1 point on a share nine times in ten, but another choice of orbitals often changes a share by 10 to 60% of itself, and typically moves a centre by 0.1 eV, or by 0.3 for an early metal's d and 0.7 for a metal's p."}, "notes": ["Our DFT code projects the states on free atoms' orbitals, made orthogonal by Löwdin's method, and our own script averages over energy, so counts and shares are approximate.", "A shell's centre is the mean energy of the middle 80% of its filled states, over all its element's atoms, and its marks are the means around their 10% and 90% points. Its count includes its share of the bonds, so a formally empty shell has one too.", "Energies are from the Fermi level, and states are counted down to −12 eV, or −17 for Tl 6s, Tl 6p, Eu 5d and S 3p. A shell may have gaps between its marks, so its centre is a mean and needn't be a level. Weight in a distant band can pull a mark far out, and the centre too.", "Densities of states are of both spins, and are converged to about 5%, except beside narrow peaks and in dips. Those at the Fermi level are averaged over about 0.1 eV, so beside a steep edge they take in its tail.", "The rest of the states lies in shells that aren't named, such as most elements' outer s, or in no orbital, as between the atoms. Most metals' empty p shells aren't projected on, so their neighbours' counts and shares take in part of that weight.", "The d shell of Eu is wide enough to take in part of the neighbours' states, so its weight in the filled states and at the Fermi level can be too high.", "These states are calculated without spin–orbit coupling, which would split Eu 4f and Tl 6p.", "The remaining notes are on the crystal's structure and ground state.", "r²SCAN can make the volume of a compound of divalent Eu 5% too small."], "caution": "The crystal's structure or ground state is in some doubt; see the notes after the results.", "values": {"filled_shells": {"Tl 6s": {"electrons_per_atom": 1.9, "centre_eV": -4.14, "lower_mark_eV": -5.6, "upper_mark_eV": -1.0}, "Tl 6p": {"electrons_per_atom": 0.9, "centre_eV": null, "lower_mark_eV": null, "upper_mark_eV": -2.0}, "Eu 5d": {"electrons_per_atom": 1.6, "centre_eV": null, "lower_mark_eV": null, "upper_mark_eV": -1.3}, "Eu 4f": {"electrons_per_atom": 6.6, "centre_eV": -0.59, "lower_mark_eV": -1.0, "upper_mark_eV": -0.2}, "S 3p": {"electrons_per_atom": 4.6, "centre_eV": -2.38, "lower_mark_eV": -3.7, "upper_mark_eV": -1.3}}, "states_at_the_fermi_level_per_eV_per_atom": 1.16, "mean_states_per_eV_per_atom_in_ranges_from_the_fermi_level": {"−1.5 to 0 eV": 1.7, "−0.3 to 0 eV": 0.78, "0 to 0.3 eV": 0.52, "0 to 1.5 eV": 0.12}, "shares_at_the_fermi_level_percent": {"Eu 4f": 90, "S 3p": 7, "Eu 5d": 2, "the rest": 1}, "states_at_the_fermi_level_per_eV_per_atom_of_its_element": {"Tl 6s": 0.027, "Tl 6p": 0.026, "Eu 5d": 0.066, "Eu 4f": 3.13, "S 3p": 0.15}}, "structure": {"cell": {"a": 4.151, "c": 10.652}, "sites": [["Tl", "1a", 0, 0, 0], ["Eu", "2d", "1/3", "2/3", 0.3371], ["S", "1b", 0, 0, 0.5], ["S", "2d", "1/3", "2/3", 0.7958]], "relaxed_in": "r²SCAN+rVV10", "starting_structure": "a guess, made by putting other elements into another crystal's structure, and relaxing or resizing it with learned potentials"}, "ground_state": {"method": "r²SCAN+rVV10", "program": "our DFT code", "energy_above_hull_meV_per_atom": 0, "magnetic_order": "antiferromagnetic", "kind_of_order_is_decided_in_this_method": false}, "notes_on_the_results": {"notes": ["Part of Tl 6p lies far down, among the s bands, which pull its lower mark down to −11.9 eV, and can pull its centre too, which comes out at −4.01 eV, so neither is given as a value.", "Part of Eu 5d lies far down, among the s bands, which pull its lower mark down to −12.2 eV, and can pull its centre too, which comes out at −4.12 eV, so neither is given as a value.", "Within 1.5 eV of the Fermi level the density of states, per eV and atom and averaged over about 0.1 eV, is highest (4.05) at −0.45 eV. It stays above half of that from −0.93 to −0.33 eV. Unaveraged, it is under 0.002, as in a gap or a very light band, from about +0.53 to +1.68 eV.", "The remaining notes are on the crystal's structure and ground state.", "The magnetic order is undecided, since the lowest states are too close to rank with confidence.", "r²SCAN puts europium's filled 4f states too high, which often closes a gap. In that functional the crystal's electrons nearly fill whole bands, so the real one may well be a semiconductor.", "r²SCAN+rVV10 can choose the wrong magnetic order in a metal."]}, "run_times": {"this_property": ["Our DFT code, r²SCAN+rVV10 single point with density of states (12 atoms, 300 k-points, 1,296-point k-mesh for the density of states, spin-polarised): 1.7 min on 16 vCPUs (Intel Xeon)."]}}